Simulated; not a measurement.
{"formula": "RaSnS2", "space_group": "P2_1/c", "property": "orbital make-up of the electronic states", "method": {"name": "r²SCAN+rVV10, with Löwdin's projections of the states", "program": "our DFT code", "known_error": "In our tests on 61 crystals, our DFT code and VASP agreed within 0.05 eV on a centre and 1 point on a share nine times in ten, but another choice of orbitals often changes a share by 10 to 60% of itself, and typically moves a centre by 0.1 eV, or by 0.3 for an early metal's d and 0.7 for a metal's p."}, "notes": ["Our DFT code projects the states on free atoms' orbitals, made orthogonal by Löwdin's method, and our own script averages over energy, so counts and shares are approximate.", "A shell's centre is the mean energy of the middle 80% of its filled states, over all its element's atoms, and its marks are the means around their 10% and 90% points. Its count includes its share of the bonds, so a formally empty shell has one too.", "Energies are from the valence-band top, and states are counted down to −17 eV. A shell may have gaps between its marks, so its centre is a mean and needn't be a level. Weight in a distant band can pull a mark far out, and the centre too.", "The shares of the highest filled and the lowest empty state are means over any states that are degenerate with them. Those within 0.3 eV can differ, since a flatter band nearby can outweigh that state.", "The rest of the states lies in shells that aren't named, such as most elements' outer s, or in no orbital, as between the atoms. Most metals' empty p shells aren't projected on, so their neighbours' counts and shares take in part of that weight.", "The empty d shell of Ra is projected on for the shares, and not for the counts.", "The d shell of Ra is wide enough to take in part of the neighbours' states, so its weight in the filled states can be too high.", "These states are calculated without spin–orbit coupling, which would split Sn 5p.", "The remaining notes are on the crystal's structure and ground state.", "Nearly all the compounds of Ra from which the hull is built are copies of like elements' compounds, so a missing competing phase is likelier than usual.", "The gap in r²SCAN+rVV10 is typically 20 to 30% too narrow, by our tests."], "structure": {"cell": {"a": 6.184, "b": 12.432, "c": 6.422, "beta": 97.46}, "sites": [["Ra", "4e", 0.0659, 0.1185, 0.2585], ["Sn", "4e", 0.4506, 0.6335, 0.6975], ["S", "4e", 0.1404, 0.1252, 0.7662], ["S", "4e", 0.4159, 0.6655, 0.0927]], "relaxed_in": "r²SCAN+rVV10", "starting_structure": "a guess, made by putting other elements into another crystal's structure, with its cell estimated from like compounds, by learned potentials and a fit to DFT's volumes"}, "values": {"filled_shells": {"Sn 5s": {"electrons_per_atom": 1.7, "centre_eV": -5.36, "lower_mark_eV": -10.3, "upper_mark_eV": -0.4}, "Sn 5p": {"electrons_per_atom": 2.0, "centre_eV": null, "lower_mark_eV": null, "upper_mark_eV": -0.4}, "S 3p": {"electrons_per_atom": 5.0, "centre_eV": -1.97, "lower_mark_eV": -4.5, "upper_mark_eV": -0.7}}, "shares_within_0.3_eV_of_the_valence_band_top_percent": {"S 3p": 53, "Sn 5p": 22, "Sn 5s": 17, "Ra 6d": 5, "the rest": 3}, "shares_within_0.3_eV_of_the_conduction_band_bottom_percent": {"Sn 5p": 53, "Ra 6d": 18, "S 3p": 10, "Sn 5s": 3, "the rest": 16}, "shares_of_the_highest_filled_state_percent": {"S 3p": 49, "Sn 5p": 24, "Sn 5s": 23, "Ra 6d": 2, "the rest": 2}, "shares_of_the_lowest_empty_state_percent": {"Sn 5p": 54, "Ra 6d": 18, "S 3p": 10, "Sn 5s": 2, "the rest": 16}}, "ground_state": {"method": "r²SCAN+rVV10", "program": "our DFT code", "energy_above_hull_meV_per_atom": 0, "magnetic_order": "none"}, "notes_on_the_results": {"notes": ["Part of Sn 5p lies far down, among the s bands, which pull its lower mark down to −12.1 eV, and can pull its centre too, which comes out at −3.34 eV, so neither is given as a value."]}, "run_times": {"this_property": ["Our DFT code, r²SCAN+rVV10 single point with density of states, 2 runs (16 atoms, 48 k-points, 405-point k-mesh for the density of states): 54 s to 1.8 min each on 16 vCPUs.", "Of these, the runs added for the analysis of the shells (methods run: r²SCAN+rVV10) used 29 vCPU-minutes.", "Of these, the runs added for the analysis of the band edges (methods run: r²SCAN+rVV10) used 14 vCPU-minutes.", "A calculation may also rest on runs that weren't added for it."]}}